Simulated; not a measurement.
{"series": "Paramagnetic pairs with N on a site of Ge in germanium, at the charge -1", "what_changes": "its partner (a small v is a vacancy)", "about": "These values are gathered from the members' own records, and the series may have further members that aren't given here. A pair of members is compared in the methods that have both. The methods disagree on it if two put it in opposite orders, each by more than any stated margin, and it's otherwise too close to tell if one is within that margin. Signs are counted likewise. A percentage is null where the mean size is within the margin. Agreement between methods doesn't show that they're right.", "quantities": [{"quantity": "the principal hyperfine coupling of ⁷³Ge, for the shell and along the axis where it's largest in HSE06, in MHz", "methods_and_checks": ["These are calculated by DFT in VASP, in HSE06, a dielectric-dependent PBE0, r²SCAN and PBEsol, all at HSE06's static structure, with no spin–orbit coupling. Even in the hybrids, a small isotropic part can be off by tens of per cent or more for that reason, as each record's tests on radicals show. Each cell has one k-point. For the same spin density a coupling goes as 1/S. Against measured couplings, HSE06's median error in size was 7% for nuclei other than transition-metal guests' own, which passed our check, and 39% for those, which missed it: d³ and d⁵ ions were too small, and the d⁷ and d⁸ ions of Co, Ni and Cu too large."], "members": [{"member": "Al_Ge, S = 1/2", "note": "never the lowest charge", "HSE06": -239.0, "DD-PBE0": -194.0, "r²SCAN": -222.0, "PBEsol": -156.0}, {"member": "Ga_Ge, S = 1/2", "note": "its one k-point may be rough; its spin is spread widely. In PBEsol this coupling differs between the one k-point and a mesh by 23% of the larger.", "HSE06": -74.3}, {"member": "In_Ge, S = 1/2", "note": "its one k-point may be rough; its spin is spread widely. In PBEsol this coupling differs between the one k-point and a mesh by 27% of the larger.", "HSE06": -73.3}]}]}